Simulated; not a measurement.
{"series": "Adsorption of the compounds M(NMe2)4 on Si(100)-(2×1), with one NH₂ and one H on each dimer, and every NH₂ on the same side of the row", "what_changes": "the central atom M", "about": "These values are gathered from the members' own records, and the series may have further members that aren't given here. A pair of members is compared in the methods that have both. The methods disagree on it if two put it in opposite orders, each by more than any stated margin, and it's otherwise too close to tell if one is within that margin. Signs are counted likewise. A percentage is null where the mean size is within the margin. Agreement between methods doesn't show that they're right.", "quantities": [{"quantity": "adsorption energy, in eV", "methods_and_checks": ["Plane-wave PAW DFT, with one adsorbate in a periodic slab's cell. A learned potential proposed the poses, r²SCAN+rVV10 relaxed the best, and the other functionals took its lowest structure, which they relaxed again on metals and left as it was elsewhere, so another form may be lower in them. Each value is for the lowest structure found in which the adsorbate stays whole, counted from the clean slab and the free adsorbate, and is negative for binding. A member that reacted in every start, or in effect in its lowest structure, is missing. Reactions weren't searched for and no barrier was calculated, so a member with no remark on a lower product may be only metastable too. Members can also differ in their cell, as each one's coverage shows, and unlike surfaces in their slab's thickness and in how fully they're ended."], "members": [{"member": "Ti(NMe2)4", "note": "0.8 per nm²; hydrogen-bonded; its class is unchecked against measurements", "r²SCAN+rVV10": -0.69, "rev-vdW-DF2": -0.61, "RPBE-D3": -0.68, "HSE06-D3": -0.74, "ωB97M-V": -0.75}, {"member": "Zr(NMe2)4", "note": "0.8 per nm²; Zr bonded to the surface's N at 2.59 Å, hydrogen-bonded; its class is unchecked against measurements", "r²SCAN+rVV10": -0.96, "rev-vdW-DF2": -0.86, "RPBE-D3": -0.92, "HSE06-D3": -1.03, "ωB97M-V": -1.03}, {"member": "Sn(NMe2)4", "note": "0.8 per nm²; Sn partly bonded to the surface's N at 2.71 Å, hydrogen-bonded; its class is unchecked against measurements", "r²SCAN+rVV10": -0.83, "rev-vdW-DF2": -0.75, "RPBE-D3": -0.74, "HSE06-D3": -0.85, "ωB97M-V": -0.88}], "agreement": {"margin": 0.05, "all methods": {"on_each_member's_sign": {"agree": 3, "disagree": 0}, "on_each_pair's_order": {"agree": 3, "disagree": 0}}, "rev-vdW-DF2 against r²SCAN+rVV10": {"on_each_member's_sign": {"agree": 3, "disagree": 0}, "on_each_pair's_order": {"agree": 3, "disagree": 0}, "mean_difference": 0.0867, "mean_absolute_difference_as_percent_of_the_mean_size": 10.5, "mean_absolute_difference_in_changes_between_members_as_percent_of_their_mean_size": 7.4}, "RPBE-D3 against r²SCAN+rVV10": {"on_each_member's_sign": {"agree": 3, "disagree": 0}, "on_each_pair's_order": {"agree": 3, "disagree": 0}, "mean_difference": 0.0467, "mean_absolute_difference_as_percent_of_the_mean_size": 5.6, "mean_absolute_difference_in_changes_between_members_as_percent_of_their_mean_size": 29.6}, "HSE06-D3 against r²SCAN+rVV10": {"on_each_member's_sign": {"agree": 3, "disagree": 0}, "on_each_pair's_order": {"agree": 3, "disagree": 0}, "mean_difference": -0.0467, "mean_absolute_difference_as_percent_of_the_mean_size": 5.6, "mean_absolute_difference_in_changes_between_members_as_percent_of_their_mean_size": 18.5}, "ωB97M-V against r²SCAN+rVV10": {"on_each_member's_sign": {"agree": 3, "disagree": 0}, "on_each_pair's_order": {"agree": 3, "disagree": 0}, "mean_difference": -0.06, "mean_absolute_difference_as_percent_of_the_mean_size": 7.3, "mean_absolute_difference_in_changes_between_members_as_percent_of_their_mean_size": 7.4}}}]}